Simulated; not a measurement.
{"formula": "TaNb12Au3", "space_group": "Pmmm", "property": "Bader charges", "method": {"name": "r²SCAN, with Bader's analysis of the density", "program": "our DFT code", "known_error": "In our tests on over 100 crystals, our DFT code's and VASP's mean charges of an element differed by 0.01 e in the median, and by about 0.3 e at most, in perchlorates, where our DFT code's match a calculation with all the electrons."}, "notes": ["Sites are numbered by element in the order of the structure's list, and are given only where an element's atoms differ by 0.05 e or more.", "A Bader charge is not an oxidation state: in a salt it's usually smaller, and in an alloy it also counts how the atoms share the space.", "Our own script averages the atoms' charges, and gives any maximum of the density on a bond between two like atoms of a non-metal or metalloid to those atoms.", "Electrons between the atoms, as in an electride, count as an atom's unless the density has a maximum there.", "The values leave out spin–orbit coupling."], "values": {"mean_charges_e": {"Ta": -0.43, "Nb": 0.49, "Au": -1.81}, "charges_of_unlike_sites_e": {"Nb1": 0.38, "Nb2": 0.61, "Nb3": 0.44, "Nb4": 0.56, "Nb5": 0.47}, "mean_basin_volumes_Å3": {"Ta": 19.8, "Nb": 16.4, "Au": 23.1}}, "structure": {"cell": {"a": 5.235, "b": 5.236, "c": 10.454}, "sites": [["Ta", "1a", 0, 0, 0], ["Nb", "2k", 0.2454, 0.5, 0], ["Nb", "2l", 0.2504, 0.5, 0.5], ["Nb", "2s", 0.5, 0, 0.1271], ["Nb", "2s", 0.5, 0, 0.3783], ["Nb", "4u", 0, 0.2471, 0.2489], ["Au", "1c", 0, 0, 0.5], ["Au", "2t", 0.5, 0.5, 0.2504]], "relaxed_in": "r²SCAN", "starting_structure": "a guess, made by putting other elements into another crystal's structure, and relaxing or resizing it with learned potentials"}, "ground_state": {"method": "r²SCAN", "program": "our DFT code", "energy_above_hull_meV_per_atom": 0, "magnetic_order": "none"}, "run_times": {"this_property": ["Our DFT code, r²SCAN single point with Bader charges (16 atoms, 294 k-points): 35 s on 16 vCPUs (AMD EPYC)."]}}